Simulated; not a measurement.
{"formula": "FrLi2Cl3", "space_group": "Pbcn", "property": "Bader charges", "method": {"name": "r²SCAN+rVV10, with Bader's analysis of the density", "program": "our DFT code", "known_error": "In our tests on over 100 crystals, our DFT code's and VASP's mean charges of an element differed by 0.01 e in the median, and by about 0.3 e at most, in perchlorates, where our DFT code's match a calculation with all the electrons."}, "notes": ["A Bader charge is not an oxidation state: in a salt it's usually smaller, and in an alloy it also counts how the atoms share the space.", "Our own script averages the atoms' charges, and gives any maximum of the density on a bond between two like atoms of a non-metal or metalloid to those atoms.", "The values leave out spin–orbit coupling.", "The remaining notes are on the crystal's structure and ground state.", "Nearly all the compounds of Fr from which the hull is built are copies of like elements' compounds, so a missing competing phase is likelier than usual.", "The gap of a halide in r²SCAN+rVV10 is typically 25 to 35% too narrow, by our tests."], "structure": {"cell": {"a": 12.375, "b": 7.36, "c": 6.788}, "sites": [["Fr", "4c", 0, 0.1846, 0.25], ["Li", "8d", 0.1859, 0.3544, 0.741], ["Cl", "4c", 0, 0.6752, 0.25], ["Cl", "8d", 0.2539, 0.3975, 0.0611]], "relaxed_in": "r²SCAN+rVV10", "starting_structure": "a guess, made by putting other elements into another crystal's structure, with its cell estimated from like compounds, by learned potentials and a fit to DFT's volumes"}, "values": {"mean_charges_e": {"Fr": 0.87, "Li": 0.9, "Cl": -0.89}, "mean_basin_volumes_Å3": {"Fr": 41.6, "Li": 3.5, "Cl": 35.3}}, "ground_state": {"method": "r²SCAN+rVV10", "program": "our DFT code", "energy_above_hull_meV_per_atom": 0, "magnetic_order": "none"}, "run_times": {"this_property": ["Our DFT code, r²SCAN+rVV10 single point with Bader charges (24 atoms, 64 k-points): 29 s on 16 vCPUs (Intel Xeon)."]}}